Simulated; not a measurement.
{"formula": "Na4AgAt5", "space_group": "R-3m", "property": "orbital make-up of the electronic states", "method": {"name": "r²SCAN+rVV10, with Löwdin's projections of the states", "program": "our DFT code", "known_error": "In our tests on 61 crystals, our DFT code and VASP agreed within 0.05 eV on a centre and 1 point on a share nine times in ten, but another choice of orbitals often changes a share by 10 to 60% of itself, and typically moves a centre by 0.1 eV, or by 0.3 for an early metal's d and 0.7 for a metal's p."}, "notes": ["Our DFT code projects the states on free atoms' orbitals, made orthogonal by Löwdin's method, and our own script averages over energy, so counts and shares are approximate.", "A shell's centre is the mean energy of the middle 80% of its filled states, over all its element's atoms, and its marks are the means around their 10% and 90% points. Its count includes its share of the bonds, so a formally empty shell has one too.", "Energies are from the valence-band top, and states are counted down to −12 eV, or −17 for At 6p. A shell may have gaps between its marks, so its centre is a mean and needn't be a level. Weight in a distant band can pull a mark far out, and the centre too.", "The shares of the highest filled and the lowest empty state are means over any states that are degenerate with them. Those within 0.3 eV can differ, since a flatter band nearby can outweigh that state.", "These states are calculated without spin–orbit coupling, which would split At 6p.", "The remaining notes are on the crystal's structure and ground state.", "Nearly all the compounds of At from which the hull is built are copies of like elements' compounds, so a missing competing phase is likelier than usual.", "Spin–orbit coupling, left out unless a result names it, is strong in At. In our r²SCAN tests it raised four astatides' formation energies by 0.2 eV per At atom, lowered KAtF₄'s by as much, and narrowed the astatides' gaps by up to 0.9 eV.", "The gap in r²SCAN+rVV10 is typically 20 to 30% too narrow, by our tests.", "With spin–orbit coupling a gap in r²SCAN+rVV10 is usually too narrow, so it needn't be nearer the real one than the gap without."], "caution": "Some of these results are doubtful; see the notes after them.", "values": {"filled_shells": {"Ag 4d": {"electrons_per_atom": 10.0, "centre_eV": -2.78, "lower_mark_eV": -3.4, "upper_mark_eV": -1.4}, "At 6p": {"electrons_per_atom": 5.6, "centre_eV": -1.6, "lower_mark_eV": -3.0, "upper_mark_eV": -0.5}}, "shares_within_0.3_eV_of_the_valence_band_top_percent": {"At 6p": 81, "Ag 4d": 18, "the rest": 1}, "shares_within_0.3_eV_of_the_conduction_band_bottom_percent": {"At 6p": 10, "the rest": 90}, "shares_of_the_highest_filled_state_percent": {"At 6p": 80, "Ag 4d": 19, "the rest": 1}, "shares_of_the_lowest_empty_state_percent": {"At 6p": 4, "the rest": 95}}, "structure": {"cell": {"a": 4.601, "c": 56.437}, "sites": [["Na", "6c", 0, 0, 0.2007], ["Na", "6c", 0, 0, 0.3979], ["Ag", "3a", 0, 0, 0], ["At", "3b", 0, 0, 0.5], ["At", "6c", 0, 0, 0.0985], ["At", "6c", 0, 0, 0.3033]], "relaxed_in": "r²SCAN+rVV10", "starting_structure": "a guess, made by putting other elements into another crystal's structure, with its cell estimated from like compounds, by learned potentials and a fit to DFT's volumes"}, "ground_state": {"method": "r²SCAN+rVV10", "program": "our DFT code", "energy_above_hull_meV_per_atom": 17, "magnetic_order": "none"}, "notes_on_the_results": {"notes": ["The rest of the states lies in shells that aren't named, such as most elements' outer s, or in no orbital, as between the atoms. At the conduction-band bottom it is so large that the named shells are a poor description. Most metals' empty p shells aren't projected on, so their neighbours' counts and shares take in part of that weight."]}, "run_times": {"this_property": ["Our DFT code, r²SCAN+rVV10 single point with density of states (10 atoms, 7×7×7 k-mesh, 14×14×14 k-mesh for the density of states): 30 s on 16 vCPUs (AMD EPYC)."]}}